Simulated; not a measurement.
{"property": "migration barrier, by several methods", "host": "GaSb", "host_structure": "zinc-blende", "defect": "interstitial Al", "charge": 1, "unpaired_electrons": 0, "definition": "The highest point of the lowest path that was found on which the guest can travel without end in at least one direction, counted from the defect's lowest form (a form is a relaxed local minimum), at a fixed charge and spin. As for diffusion in equilibrium, the path needn't pass through that form, though a guest that starts there has to get out of it first. The guest may take a host atom's site while that atom stays beside it (within 3.3 Å for the lowest form, unless the path has a lower one, and about 4.7 Å on the way, or 0.3 Å more in the larger cell). It leaves out the energy to form the defect, and any trapping at others. That path is r²SCAN's, for travel in all three dimensions. A rough first look in r²SCAN tried the charges +3 and +1, and set aside +3, for which it had no lowest form that held its carriers. This one was taken as the only one left. It needn't be the stable one at a given Fermi level.", "in_every_method": "The structures are r²SCAN's, in fixed supercells on the host's r²SCAN lattice, and the other methods' values are at those. A method shares the doubts of those that it builds on. There is no zero-point, thermal or spin–orbit term, and the two functionals have no added dispersion term. The values are for supercells with no spin polarisation, and a state with opposite moments on two parts of the defect can be lower. A charged cell has a uniform background, and no correction, which would nearly cancel in a barrier.", "check_against_measurements": "The measured barriers were of guests and vacancies, mostly in silicon, all under 2.1 eV, and none of a halogen. RPA+ and CCSD(T) came no nearer than r²SCAN. The search can miss a lower form or path, which no later method would mend, and a measured barrier can include trapping or be along a harder direction.", "methods": [{"method": "r²SCAN", "program": "dft", "how": "Plane-wave PAW DFT, on the host's r²SCAN lattice, with the supercell fixed and all atoms free. Forms were relaxed from many starts and joined by climbing-image elastic bands, in r²SCAN at 420 eV, in 64 sites with 2×2×2 k-points. The search then went on from its low forms and hops in 128 sites with one mean-value k-point. In all it took 75 relaxations and 37 bands in r²SCAN. r²SCAN's barrier is from single points on the deciding structures, at 520 eV with 2×2×2 k-points. Those runs were made earlier, and aren't among the times below.", "known_error": "It missed 20 measured barriers in covalent semiconductors by 0.11 eV on average (at worst 0.75 too low).", "barrier_eV": 1.75}, {"method": "HSE06", "program": "dft", "how": "r²SCAN's value, plus the change from r²SCAN to HSE06 in self-consistent single points, in 64 sites at 520 eV with 2×2×2 k-points.", "known_error": "It missed 20 measured barriers in covalent semiconductors by 0.14 eV on average (at worst 0.76 too low).", "barrier_eV": 1.79}, {"method": "RPA+ on r²SCAN's orbitals", "program": "dft", "how": "r²SCAN's value, plus the change from r²SCAN to exact exchange with random-phase correlation and a local short-range correction, evaluated once on r²SCAN's orbitals. That is for the whole cell of 64 sites at 500 eV, without the cores' correlation, at the one k-point (½, ½, 0).", "known_error": "It missed 19 measured barriers in covalent semiconductors by 0.11 eV on average (at worst 0.78 too low). Another k-point moved its change by up to 0.24 eV in a test with a small gap, and by 0.03 or less in four others.", "barrier_eV": 1.69, "each_run_with_its_scf": ["39.2 minutes on 32 vCPUs, with 29 GiB", "40.4 minutes on 32 vCPUs, with 29 GiB"]}, {"method": "RPA+ on HSE06's orbitals", "program": "dft", "how": "HSE06's value, plus the change from HSE06 to exact exchange with random-phase correlation and a local short-range correction, evaluated once on HSE06's orbitals. That is for the whole cell of 64 sites at 500 eV, without the cores' correlation, at the one k-point (½, ½, 0).", "known_error": "It missed 20 measured barriers in covalent semiconductors by 0.11 eV on average (at worst 0.77 too low). Other k-points moved its change by up to 0.05 eV in five hops in Si and Ge.", "doubts": ["Some of these results are doubtful; see the notes after them."], "barrier_eV": 1.71, "each_run_with_its_scf": ["62.8 minutes on 32 vCPUs, with 37 GiB", "55.1 minutes on 32 vCPUs, with 37 GiB"], "notes_on_the_results": {"doubts": ["The program warned of gap_may_close, as given below."]}}, {"method": "CCSD(T) embedded in RPA+", "program": "dft", "how": "The value in RPA+ on HSE06's orbitals, plus the change when coupled cluster with singles, doubles and perturbative triples replaces it for a region around the defect, in the same cell and at the same k-point. It keeps about 8 to 11 virtual natural orbitals for each occupied one, with an MP2 correction for more. The rest of the crystal stays in RPA+.", "known_error": "It missed 20 measured barriers in covalent semiconductors by 0.11 eV on average (at worst 0.73 too low). A larger region or more virtual orbitals moved it by up to 0.03 eV in five simple closed-shell hops.", "why_null": "It wasn't run, since a region of whole shells, with all the nearest neighbours of the atoms that change, would have over about 48 occupied orbitals, the limit that was set for these machines' memory.", "barrier_eV": null}], "warnings_in_those_runs": {"gap_may_close": "In an SCF for embedding: The band gap may be spurious or overestimated because this calculation uses exact exchange with too few k-points."}, "structures": {"about": "r²SCAN's places in the smaller cell, in Å, of the atoms near the change, at the minimum and then at the saddle, where like atoms are paired by nearness. The saddle needn't lie beside the minimum, so the arrows needn't show a single hop, and an atom's periodic image may be nearer to the guest than the place that is shown.", "unit_cell_ang": [[6.132, 0.0, 0.0], [0.0, 6.132, 0.0], [0.0, 0.0, 6.132]], "supercell_ang": [[0.0, 0.0, 12.265], [12.265, 0.0, 0.0], [0.0, 12.265, 0.0]], "atoms": ["Al 0.00 0.00 0.00 → -0.94 1.03 -1.02", "Ga -1.58 -1.59 1.58 → -0.79 -0.96 0.96", "Sb 1.56 -1.58 1.57 → 1.64 -1.65 1.65", "Sb 1.53 1.53 -1.53 → 1.61 1.48 -1.48", "Sb -1.57 -1.58 -1.56 → -1.69 -1.63 -1.61", "Sb -1.57 1.56 1.58 → -1.69 1.61 1.63", "Ga -3.17 -3.17 -0.04 → -3.16 -3.15 0.03", "Ga -3.17 0.04 3.17 → -3.16 -0.03 3.15", "Ga 0.05 -3.17 3.17 → 0.06 -3.17 3.17", "Ga -0.03 3.04 -3.04 → 0.05 3.04 -3.04", "Sb -1.56 -4.68 1.57 → -1.54 -4.60 1.58", "Sb -4.67 -1.57 1.57 → -4.64 -1.56 1.56", "Sb -1.56 -1.57 4.67 → -1.54 -1.58 4.60", "Ga -3.12 -0.02 -3.06 → -3.20 -0.03 -3.12", "Ga -3.12 3.06 0.02 → -3.20 3.12 0.03"]}, "run_times": ["r²SCAN single point, in the DFT code, 2 runs (65 atoms): 37 to 38 s each on 16 vCPUs (AMD EPYC, Intel Xeon).", "HSE06 single point, in the DFT code, 2 runs (65 atoms): 221 to 225 s each on 16 vCPUs (AMD EPYC).", "RPA+ single point on r²SCAN's orbitals, in the DFT code, 2 runs (65 atoms): 2,356 to 2,423 s each on 32 vCPUs (AMD EPYC).", "RPA+ single point on HSE06's orbitals, in the DFT code, 2 runs (65 atoms): 3,305 to 3,772 s each on 32 vCPUs (AMD EPYC)."]}